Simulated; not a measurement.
{"series": "Wet etching by water, helped by NH₄⁺, with 3 further water molecules: Si–OSiH₃, with OH or F on the centre", "what_changes": "the number of F groups on the centre", "about": "These values are gathered from the members' own records, and the series may have further members that aren't given here. A pair of members is compared in the methods that have both. The methods disagree on it if two put it in opposite orders, each by more than any stated margin, and it's otherwise too close to tell if one is within that margin. Signs are counted likewise. A percentage is null where the mean size is within the margin. Agreement between methods doesn't show that they're right.", "quantities": [{"quantity": "the free-energy barrier at 25 °C, in kJ/mol, as the largest rise from the separate reactants, their complex or an intermediate", "methods_and_checks": ["Each cluster is a free molecule, whose name gives the bond that breaks after a dash, or as atoms 1 and 2 of its SMILES, and one step's rate isn't a film's etch rate. The functionals' values are def2-TZVPD single points by PySCF 2.15.1, in SMD water unless another continuum is named, on B3LYP-D4's structures, which a learned potential proposed, and with B3LYP-D4's vibrations. Any CCSD(T) is Psi4 1.11's DLPNO, with MP2's correction to the basis limit and ωB97M-V's solvation. The separate reactants are the cluster alone, and the etchant with its waters, each at 1 mol/L but for water, which is pure. Every method's barrier is along the path whose top is the lowest found by ωB97M-V, though it may start from a minimum beside that path, and every method's highest free energy is on that same path, which needn't be the lowest by the other methods. These calculations missed their check against measurements. ωB97M-V's barriers are 13 kJ/mol (17%) off on average for molecules in water, and order 49 of 53 clearly different pairs rightly, but its differences are about as far off as the measured ones are large. Against films' etch rates it's 27 kJ/mol (30%) off for Si, Ge and their compounds, and 44 (54%) too low for metals' oxides. It orders only 24 of 35 clear pairs of films rightly, and wrongly makes nitride faster than silica in dilute HF, and Ge slower than Si in H₂O₂.", "Water's own path also runs in such a bath, so a barrier above water's doesn't mean that this etchant slows the step."], "members": [{"member": "Si(OH)₃–OSiH₃", "note": "Associative.", "ωB97M-V": 95.0, "PBE0-D3(BJ)": 86.8, "r²SCAN-D4": 79.1, "LC-ωPBE-D3(BJ)": 93.9, "ωB97M-V in C-PCM": 104.3}, {"member": "Si(OH)₂F–OSiH₃", "note": "Associative.", "ωB97M-V": 66.1, "PBE0-D3(BJ)": 65.1, "r²SCAN-D4": 56.8, "LC-ωPBE-D3(BJ)": 69.3, "ωB97M-V in C-PCM": 74.8}, {"member": "Si(OH)F₂–OSiH₃", "note": "Associative.", "ωB97M-V": 58.7, "PBE0-D3(BJ)": 55.9, "r²SCAN-D4": 46.7, "LC-ωPBE-D3(BJ)": 60.2, "ωB97M-V in C-PCM": 65.1}, {"member": "SiF₃–OSiH₃", "note": "Associative.", "ωB97M-V": 50.5, "PBE0-D3(BJ)": 50.0, "r²SCAN-D4": 38.9, "LC-ωPBE-D3(BJ)": 56.2, "ωB97M-V in C-PCM": 59.6}], "agreement": {"margin": 4.0, "all methods": {"on_each_member's_sign": {"agree": 4, "disagree": 0}, "on_each_pair's_order": {"agree": 5, "disagree": 0, "too_close_to_tell": 1}}, "PBE0-D3(BJ) against ωB97M-V": {"on_each_member's_sign": {"agree": 4, "disagree": 0}, "on_each_pair's_order": {"agree": 6, "disagree": 0}, "mean_difference": -3.13, "mean_absolute_difference_as_percent_of_the_mean_size": 4.6, "mean_absolute_difference_in_changes_between_members_as_percent_of_their_mean_size": 17.7}, "r²SCAN-D4 against ωB97M-V": {"on_each_member's_sign": {"agree": 4, "disagree": 0}, "on_each_pair's_order": {"agree": 6, "disagree": 0}, "mean_difference": -12.2, "mean_absolute_difference_as_percent_of_the_mean_size": 18.1, "mean_absolute_difference_in_changes_between_members_as_percent_of_their_mean_size": 14.3}, "LC-ωPBE-D3(BJ) against ωB97M-V": {"on_each_member's_sign": {"agree": 4, "disagree": 0}, "on_each_pair's_order": {"agree": 5, "disagree": 0, "too_close_to_tell": 1}, "mean_difference": 2.33, "mean_absolute_difference_as_percent_of_the_mean_size": 4.3, "mean_absolute_difference_in_changes_between_members_as_percent_of_their_mean_size": 15.7}, "ωB97M-V in C-PCM against ωB97M-V": {"on_each_member's_sign": {"agree": 4, "disagree": 0}, "on_each_pair's_order": {"agree": 6, "disagree": 0}, "mean_difference": 8.37, "mean_absolute_difference_as_percent_of_the_mean_size": 12.4, "mean_absolute_difference_in_changes_between_members_as_percent_of_their_mean_size": 6.5}}}, {"quantity": "the path's highest free energy above the separate reactants at 25 °C, in kJ/mol", "methods_and_checks": ["Each cluster is a free molecule, whose name gives the bond that breaks after a dash, or as atoms 1 and 2 of its SMILES, and one step's rate isn't a film's etch rate. The functionals' values are def2-TZVPD single points by PySCF 2.15.1, in SMD water unless another continuum is named, on B3LYP-D4's structures, which a learned potential proposed, and with B3LYP-D4's vibrations. Any CCSD(T) is Psi4 1.11's DLPNO, with MP2's correction to the basis limit and ωB97M-V's solvation. The separate reactants are the cluster alone, and the etchant with its waters, each at 1 mol/L but for water, which is pure. Every method's barrier is along the path whose top is the lowest found by ωB97M-V, though it may start from a minimum beside that path, and every method's highest free energy is on that same path, which needn't be the lowest by the other methods. These calculations missed their check against measurements. ωB97M-V's barriers are 13 kJ/mol (17%) off on average for molecules in water, and order 49 of 53 clearly different pairs rightly, but its differences are about as far off as the measured ones are large. Against films' etch rates it's 27 kJ/mol (30%) off for Si, Ge and their compounds, and 44 (54%) too low for metals' oxides. It orders only 24 of 35 clear pairs of films rightly, and wrongly makes nitride faster than silica in dilute HF, and Ge slower than Si in H₂O₂.", "Water's own path also runs in such a bath, so a barrier above water's doesn't mean that this etchant slows the step."], "members": [{"member": "Si(OH)₃–OSiH₃", "ωB97M-V": 95.0, "PBE0-D3(BJ)": 86.8, "r²SCAN-D4": 79.1, "LC-ωPBE-D3(BJ)": 93.9, "ωB97M-V in C-PCM": 104.3}, {"member": "Si(OH)₂F–OSiH₃", "ωB97M-V": 66.1, "PBE0-D3(BJ)": 65.1, "r²SCAN-D4": 56.8, "LC-ωPBE-D3(BJ)": 69.3, "ωB97M-V in C-PCM": 74.8}, {"member": "Si(OH)F₂–OSiH₃", "ωB97M-V": 58.7, "PBE0-D3(BJ)": 55.9, "r²SCAN-D4": 46.7, "LC-ωPBE-D3(BJ)": 60.2, "ωB97M-V in C-PCM": 65.1}, {"member": "SiF₃–OSiH₃", "ωB97M-V": 50.5, "PBE0-D3(BJ)": 50.0, "r²SCAN-D4": 38.9, "LC-ωPBE-D3(BJ)": 56.2, "ωB97M-V in C-PCM": 59.6}], "agreement": {"margin": 4.0, "all methods": {"on_each_member's_sign": {"agree": 4, "disagree": 0}, "on_each_pair's_order": {"agree": 5, "disagree": 0, "too_close_to_tell": 1}}, "PBE0-D3(BJ) against ωB97M-V": {"on_each_member's_sign": {"agree": 4, "disagree": 0}, "on_each_pair's_order": {"agree": 6, "disagree": 0}, "mean_difference": -3.13, "mean_absolute_difference_as_percent_of_the_mean_size": 4.6, "mean_absolute_difference_in_changes_between_members_as_percent_of_their_mean_size": 17.7}, "r²SCAN-D4 against ωB97M-V": {"on_each_member's_sign": {"agree": 4, "disagree": 0}, "on_each_pair's_order": {"agree": 6, "disagree": 0}, "mean_difference": -12.2, "mean_absolute_difference_as_percent_of_the_mean_size": 18.1, "mean_absolute_difference_in_changes_between_members_as_percent_of_their_mean_size": 14.3}, "LC-ωPBE-D3(BJ) against ωB97M-V": {"on_each_member's_sign": {"agree": 4, "disagree": 0}, "on_each_pair's_order": {"agree": 5, "disagree": 0, "too_close_to_tell": 1}, "mean_difference": 2.33, "mean_absolute_difference_as_percent_of_the_mean_size": 4.3, "mean_absolute_difference_in_changes_between_members_as_percent_of_their_mean_size": 15.7}, "ωB97M-V in C-PCM against ωB97M-V": {"on_each_member's_sign": {"agree": 4, "disagree": 0}, "on_each_pair's_order": {"agree": 6, "disagree": 0}, "mean_difference": 8.37, "mean_absolute_difference_as_percent_of_the_mean_size": 12.4, "mean_absolute_difference_in_changes_between_members_as_percent_of_their_mean_size": 6.5}}}]}